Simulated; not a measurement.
{"reaction": "In(CH3)3 + BH3 → InH(CH3)2 + BH2CH3", "what": "Exchange of ligands in the gas: CH3 on In changes places with H on the B of BH3.", "about": "One reaction of two uncharged molecules in the gas. The first is a precursor for atomic layer or chemical vapour deposition, a fragment of one or the product of its earlier exchanges, and the other a co-reactant, etchant, by-product or radical that it may meet. Such reactions run where doses overlap, and are only analogues of those on a surface. The reaction was listed by rule, so the same pair may react faster in another way, and its molecules may never have been made. Each is taken as a monomer, though some, such as BH3 and many of Al's, dimerise. Formulas show which atoms are joined, and no multiple bonds.", "method": {"program": "PySCF 2.15.1, in Gaussian basis sets with density fitting. Elements beyond Kr have scalar-relativistic core potentials, and lighter ones no relativity.", "search": "The learned potential OrbMol-v2 searched each molecule's shapes, conformers and spins. It sought the path from random guesses with the bonds half made, and by drawing the free molecules together, and followed each saddle down on both sides. Isomers of one complex are taken to interconvert freely.", "structures": "The lowest few forms of each molecule and the lowest path's saddles were relaxed in ωB97X-D3(BJ), in def2-TZVP with def2-SVP on C and H. So were that path's intermediates, and the reactants' complex and the deepest one where the potential binds them by over 34 kJ/mol, in one whole spin. That functional also gave the harmonic vibrations (by finite differences), the dipoles, the Mayer bond orders and the Hirshfeld charges, whose free atoms are spherical, spin-restricted Hartree–Fock ones.", "energies": "Single points on those structures in def2-TZVPD, with no counterpoise correction. ωB97M-V is the main method, and each molecule has the spin that is lowest in it. Open shells are unrestricted, and so is a singlet saddle, pair's complex or molecule with a partly filled d shell, where ωB97X-D3(BJ) finds that lower. Those states were tested for stability only in that functional, from which the others start. The d⁰ molecules of Cr, Ru and Os were tested too, unless a doubt says otherwise, but are taken as open shells only where all four functionals prefer that by 8 kJ/mol or more, since exact exchange favours it. Other singlet molecules are restricted and untested. r²SCAN has no exact exchange, and usually puts barriers too low. Spin–orbit coupling is left out, but for the levels of free O, OH and halogen atoms, which are from separate first-order PBE0 runs in our DFT code.", "CCSD(T)": "On restricted Hartree–Fock orbitals with a frozen core, in def2-TZVPP, plus MP2's change on going to def2-QZVPP. It isn't extrapolated to a complete basis. Transition metals' outer s and p shells, and the d shells of Ga to Br and In to I, are correlated in these valence bases with no counterpoise correction, which overbinds their saddles and complexes (by up to 26 kJ/mol, or 39%, in a few tests in MP2).", "thermal_terms": "Ideal gases at 1 bar, of rigid rotors with unscaled harmonic vibrations, each in one conformer. The entropy of modes under about 100 cm⁻¹ is damped by Grimme's formula. All the methods share these terms.", "rates": "Transition-state theory from the free reactants over each saddle, with Eckart's tunnelling. That is in series with their meeting, as hard spheres 5 Å across, and with the products' parting, by detailed balance with such a meeting (or for a single product, with its falling apart at kT/h). They're forward rates, in the limit of high pressure, with any complex in a steady state. An error of 10 kJ/mol changes one eightfold at 300 °C. The shared entropies' error can be tenfold too, and isn't in the spread."}, "known_errors": ["Against measurements on small molecules, ωB97M-V missed three of our five marks. Its reaction enthalpies are off by 7 kJ/mol on average (8%) in 27 cases with no transition metal, which passed, and by 20 (24%) in 14 with one, which missed. Its 16 rates of abstraction are off threefold on average, which passed. Its 12 other rates are off twentyfold, and their changes between like cases by 106%, which missed. The worst are its only two of transition metals: Ti(NMe2)4 with NH3 is ten million times too slow, for no known reason, and Fe(CO)4 with H2, which changes spin, 20,000 times too fast. Its 20 activation energies are off by 7 kJ/mol (42%), which missed. In that order CCSD(T), which lacks that Ti case, is off by 6%, 16%, elevenfold, eightfold and 21%. Four more cases have no calculated rate. Nearly all the rates are of silanes and germanes, and none is of Mo, W, Ru, Rh or Ir, nor of an exchange between centres, a silylation, an addition to an oxo or a transfer of O.", "In 47 random cases with a rate, most of them small, a separate search from other random starts gave one over ten times higher in 1 (2%), by 300,000 times, and over ten times lower in 2.", "DFT refines only the potential's lowest saddle for a stage, unless that fails. "], "molecules": {"In(CH3)3": {"spin": "singlet", "reacting_bonds": ["In–C 2.15 Å, order 1.03"], "charges_e": ["In +0.60"], "dipole_D": 0.01, "symmetry_number": 6}, "BH3": {"spin": "singlet", "reacting_bonds": ["B–H 1.20 Å, order 0.98"], "charges_e": ["B +0.18"], "dipole_D": 0.0, "symmetry_number": 6}, "InH(CH3)2": {"spin": "singlet", "reacting_bonds": ["In–H 1.74 Å, order 0.93"], "charges_e": ["In +0.55"], "dipole_D": 0.66, "symmetry_number": 2}, "BH2CH3": {"spin": "singlet", "reacting_bonds": ["B–C 1.56 Å, order 1.16"], "charges_e": ["B +0.18"], "dipole_D": 0.71, "symmetry_number": 1}}, "reaction_enthalpy_at_298_K_kJ_mol": {"ωB97M-V": -37.7, "PW6B95-D3(BJ)": -37.9, "PBE0-D3(BJ)": -40.4, "r²SCAN-D4": -40.8, "CCSD(T)": -27.6, "range": "13.2 kJ/mol, 36% of their mean size", "signs": "agree"}, "of_which_zero_point_kJ_mol": 1.2, "reaction_entropy_at_298_K_J_mol_K": 9.8, "ωB97M-V_reaction_free_energy_at_1_bar_kJ_mol": {"100 °C": -41.8, "200 °C": -43.4, "300 °C": -45.1, "400 °C": -46.9}, "paths": [{"whole_spin": "singlet", "tries": 64, "path": "The lowest found. A lower one may exist.", "stages": [{"no_barrier": "On the potential the free reactants can fall together into an intermediate with both the old and the new bonds with no barrier. ωB97X-D3(BJ) single points at 26 places on that approach, from +2 to -140 kJ/mol over those molecules in their lowest spins, show none over 4 kJ/mol, though one between two of them wouldn't show, and that functional and basis tend to bind more than ωB97M-V does."}, {"no_barrier": "On the potential the free products can fall together into an intermediate with both the old and the new bonds with no barrier. ωB97X-D3(BJ) single points at 22 places on that approach, from +2 to -108 kJ/mol over those molecules in their lowest spins, show none over 4 kJ/mol, though one between two of them wouldn't show, and that functional and basis tend to bind more than ωB97M-V does."}], "lowest_complexes_found": [{"what": "the products' complex", "enthalpy_over_the_free_reactants_at_298_K_kJ_mol": {"ωB97M-V": -144.2, "PW6B95-D3(BJ)": -154.1, "PBE0-D3(BJ)": -163.3, "r²SCAN-D4": -161.7, "range": "19.1 kJ/mol, 12% of their mean size", "signs": "agree"}, "entropy_at_298_K_J_mol_K": -151.3, "parting": ["In–C 3.55 Å, order 0.00", "B–H 1.30 Å, order 0.63"], "forming": ["In–H 1.97 Å, order 0.32", "B–C 1.60 Å, order 1.15"], "other_bonds_between_the_two": ["In–B 2.42 Å, order 0.29", "In–H 1.97 Å, order 0.32"], "charge_on_the_first_reactants_atoms_e": 0.25}, {"what": "an intermediate with both the old and the new bonds", "enthalpy_over_the_free_reactants_at_298_K_kJ_mol": {"ωB97M-V": -115.9, "PW6B95-D3(BJ)": -124.3, "PBE0-D3(BJ)": -132.7, "r²SCAN-D4": -133.6, "range": "17.7 kJ/mol, 14% of their mean size", "signs": "agree"}, "entropy_at_298_K_J_mol_K": -148.7, "parting": ["In–C 2.53 Å, order 0.24", "B–H 1.31 Å, order 0.59"], "forming": ["In–H 1.91 Å, order 0.36", "B–C 1.67 Å, order 0.95"], "other_bonds_between_the_two": ["In–B 2.45 Å, order 0.25"], "charge_on_the_first_reactants_atoms_e": 0.31}]}], "rates": {"no_saddle": "The methods enter only by the reaction's free energy, so their agreement says nothing of the rate's error.", "°C": [100, 200, 300, 400], "log10_rate_constant_cm3_per_molecule_and_s": {"hard spheres": [-9.2, -9.2, -9.1, -9.1]}, "ωB97M-V_log10_chance_per_collision": [0.0, 0.0, 0.0, 0.0], "ωB97M-V_limited_at_300_°C_by": "the reactants' meeting, so this is only a ceiling, and the need to line up can make the real rate far lower"}, "run_times": ["search over shapes, conformers and spins, with the learned potential OrbMol-v2, 4 runs (4 to 13 atoms): 12 to 19 s each on 4 vCPUs (AMD EPYC, Intel Xeon).", "ωB97X-D3(BJ) relaxations and vibrations, and single points in four functionals, in PySCF, 4 runs (4 to 13 atoms): 14 to 356 s each on 4 vCPUs (AMD EPYC, Intel Xeon).", "search for a reaction's path, with the learned potential OrbMol-v2 (17 atoms): 447 s on 16 vCPUs (AMD EPYC).", "ωB97X-D3(BJ) single points along a path, in PySCF, 2 runs (17 atoms): 123 to 154 s each on 8 vCPUs (Intel Xeon).", "ωB97X-D3(BJ) relaxation of a complex, its vibrations, and single points in four functionals, in PySCF, 2 runs (17 atoms): 420 to 463 s each on 8 vCPUs (AMD EPYC).", "CCSD(T) in a triple-zeta basis, and MP2 in that and a quadruple-zeta one, in PySCF, 2 runs (10 to 13 atoms): 217 to 517 s each on 8 vCPUs (AMD EPYC).", "CCSD(T) in a triple-zeta basis, and MP2 in that and a quadruple-zeta one, in PySCF, 2 runs (4 to 7 atoms): 5 to 24 s each on 4 vCPUs (AMD EPYC)."]}